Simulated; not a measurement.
{"formula": "RaHf(BO3)2", "space_group": "R-3c", "property": "Bader charges", "method": {"name": "r²SCAN, with Bader's analysis of the density", "program": "our DFT code", "known_error": "In our tests on over 100 crystals, our DFT code's and VASP's mean charges of an element differed by 0.01 e in the median, and by about 0.3 e at most, in perchlorates, where our DFT code's match a calculation with all the electrons."}, "notes": ["A Bader charge is not an oxidation state: in a salt it's usually smaller, and in an alloy it also counts how the atoms share the space.", "Our own script averages the atoms' charges, and gives any maximum of the density on a bond between two like atoms of a non-metal or metalloid to those atoms.", "The values leave out spin–orbit coupling.", "The remaining notes are on the crystal's structure and ground state.", "Nearly all the compounds of Ra from which the hull is built are copies of like elements' compounds, so a missing competing phase is likelier than usual.", "The gap in r²SCAN is typically 20 to 30% too narrow, by our tests."], "values": {"mean_charges_e": {"Ra": 1.72, "Hf": 2.8, "B": 2.42, "O": -1.56}, "mean_basin_volumes_Å3": {"Ra": 27.8, "Hf": 9.8, "B": 1.6, "O": 15.5}}, "structure": {"cell": {"a": 5.221, "c": 33.993}, "sites": [["Ra", "6a", 0, 0, 0.25], ["Hf", "6b", 0, 0, 0], ["B", "12c", 0, 0, 0.1313], ["O", "36f", 0.032, 0.4888, 0.297]], "relaxed_in": "r²SCAN", "starting_structure": "a guess, made by putting other elements into another crystal's structure, with its cell estimated from like compounds, by learned potentials and a fit to DFT's volumes"}, "ground_state": {"method": "r²SCAN", "program": "our DFT code", "energy_above_hull_meV_per_atom": 0, "magnetic_order": "none"}, "run_times": {"this_property": ["Our DFT code, r²SCAN single point with Bader charges (20 atoms, 196 k-points): 62 s on 4 vCPUs (Intel Xeon)."]}}